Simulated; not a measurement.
{"formula": "NbPt2Se3", "space_group": "P2_1/m", "property": "Bader charges", "method": {"name": "r²SCAN+rVV10, with Bader's analysis of the density", "program": "our DFT code", "known_error": "In our tests on over 100 crystals, our DFT code's and VASP's mean charges of an element differed by 0.01 e in the median, and by about 0.3 e at most, in perchlorates, where our DFT code's match a calculation with all the electrons."}, "notes": ["Sites are numbered by element in the order of the structure's list, and are given only where an element's atoms differ by 0.05 e or more.", "A Bader charge is not an oxidation state: in a salt it's usually smaller, and in an alloy it also counts how the atoms share the space.", "Our own script averages the atoms' charges, and gives any maximum of the density on a bond between two like atoms of a non-metal or metalloid to those atoms.", "Electrons between the atoms, as in an electride, count as an atom's unless the density has a maximum there.", "The values leave out spin–orbit coupling."], "caution": "The crystal's structure or ground state is in some doubt; see the notes after the results.", "values": {"mean_charges_e": {"Pt": -0.3, "Nb": 1.63, "Se": -0.34}, "charges_of_unlike_sites_e": {"Pt1": -0.35, "Pt2": -0.26, "Se1": -0.24, "Se2": -0.34, "Se3": -0.44}, "mean_basin_volumes_Å3": {"Pt": 19.4, "Nb": 12.8, "Se": 25.9}}, "structure": {"cell": {"a": 7.271, "b": 3.604, "c": 10.689, "beta": 112.65}, "sites": [["Pt", "2e", 0.067, 0.25, 0.4341], ["Pt", "2e", 0.499, 0.25, 0.092], ["Nb", "2e", 0.2671, 0.25, 0.7033], ["Se", "2e", 0.6424, 0.25, 0.8167], ["Se", "2e", 0.6739, 0.25, 0.4792], ["Se", "2e", 0.8809, 0.25, 0.1766]], "relaxed_in": "r²SCAN+rVV10", "starting_structure": "a guess, made by putting other elements into a structure that a learned potential had relaxed, and scaling its cell"}, "ground_state": {"method": "r²SCAN+rVV10", "program": "our DFT code", "energy_above_hull_meV_per_atom": 216, "magnetic_order": "none"}, "notes_on_the_results": {"notes": ["The remaining notes are on the crystal's structure and ground state.", "The crystal's relaxation moved far from the starting structure."]}, "run_times": {"this_property": ["Our DFT code, r²SCAN+rVV10 single point with Bader charges (12 atoms, 336 k-points): 14 s on 16 vCPUs (AMD EPYC)."]}}